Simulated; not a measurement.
{"material": "amorphous Ge₃₇Ga₁₅Sb₆S₄₂", "family": "chalcogenide glasses", "design": {"Ge": 37, "As": 0, "Sb": 6, "Si": 0, "Ga": 15, "chalcogens": {"S": 100}}, "nominal_atomic_percent": {"Ge": 37, "Ga": 15, "Sb": 6, "S": 42.0}, "method": "One small cell of this glass, which a learned potential quenched from the melt. r²SCAN-D3 in the DFT code relaxed the atoms without spin, in a cell whose volume the potential had set, and HSE06 was run on the result. A gap lies between a cell's highest filled and lowest empty levels at Γ. The gap without tail states leaves about four orbitals per hundred atoms out of each band. The formation energy is from the elements' crystals, with no correction. The quench is many orders of magnitude faster than any real melt's, and the glass has no hydrogen or pores, so a deposited film may be denser or lighter. This composition may crystallise or unmix when it is really melted. In tests r²SCAN-D3 lowered the potential's resting cells by 20 to 75 meV/atom, so the potential's structures are approximate.", "check_against_measurements": "None of these values has been checked against measurements.", "atoms_in_the_cell": {"Ga": 11, "Ge": 29, "S": 33, "Sb": 5}, "shows_crystalline_order": false, "formation_energy_ev_per_atom": -0.239, "r2scan_gap_ev": 0.574, "r2scan_gap_without_tail_states_ev": 1.238, "hse06_gap_ev": 0.786, "hse06_gap_without_tail_states_ev": 1.54, "relaxation": {"converged": true, "steps": 25, "energy_change_ev": -2.754, "largest_force_left_ev_per_angstrom": 0.035}, "structure_from_the_learned_potential": {"cubic_cell_side_angstrom": 12.383, "positions_angstrom": {"Ga": [[9.173, 0.513, 4.043], [2.628, 8.874, 10.427], [6.192, 3.09, 3.81], [0.125, 11.307, 3.615], [4.368, 3.533, 0.709], [3.818, 0.052, 8.302], [4.981, 9.203, 7.406], [11.629, 1.778, 6.712], [3.0, 9.02, 4.281], [4.987, 8.6, 1.299], [5.774, 6.99, 10.299]], "Ge": [[11.801, 8.768, 1.354], [10.242, 1.449, 0.296], [9.773, 0.975, 8.078], [5.093, 0.906, 4.281], [0.761, 6.641, 1.787], [4.702, 1.308, 10.281], [2.493, 2.877, 6.732], [4.967, 3.624, 9.438], [11.79, 7.746, 9.479], [0.994, 3.771, 5.04], [11.961, 10.185, 8.578], [8.726, 11.175, 7.424], [11.216, 4.525, 6.146], [0.922, 6.178, 4.319], [9.075, 5.717, 0.862], [6.543, 0.123, 1.486], [1.169, 1.411, 8.249], [6.837, 0.552, 11.355], [9.969, 4.019, 3.994], [1.822, 10.911, 7.58], [0.034, 10.719, 12.227], [9.615, 8.349, 10.694], [11.309, 3.151, 2.022], [1.415, 2.968, 2.749], [8.958, 2.976, 9.263], [3.182, 12.155, 1.355], [7.155, 9.219, 4.157], [6.646, 6.566, 3.738], [7.889, 6.19, 7.91]], "S": [[11.396, 0.759, 4.54], [5.685, 4.946, 4.968], [11.097, 9.591, 3.302], [2.768, 8.815, 8.068], [9.685, 8.081, 0.602], [8.065, 6.635, 10.347], [10.585, 9.976, 6.808], [6.416, 3.173, 1.576], [6.615, 10.076, 1.969], [5.049, 9.682, 5.121], [7.842, 11.514, 5.233], [4.989, 4.987, 11.253], [1.962, 10.923, 11.029], [7.036, 3.9, 8.324], [0.682, 12.225, 1.498], [2.851, 6.945, 5.122], [2.771, 4.608, 1.921], [5.719, 11.102, 8.281], [2.884, 9.071, 2.03], [4.368, 1.573, 6.497], [3.046, 1.289, 3.214], [8.911, 5.942, 3.284], [5.78, 6.523, 1.679], [1.756, 10.752, 5.199], [8.95, 0.087, 1.785], [3.281, 1.725, 12.079], [4.84, 8.823, 11.281], [1.064, 7.333, 11.01], [8.348, 2.577, 4.705], [5.622, 7.043, 7.964], [8.339, 2.404, 11.446], [11.508, 5.141, 0.866], [11.652, 6.796, 5.736]], "Sb": [[11.037, 4.813, 8.944], [2.792, 4.852, 8.435], [8.272, 10.756, 10.285], [0.914, 3.413, 10.044], [10.81, 12.048, 10.311]]}}, "structure_relaxed_by_dft": {"cubic_cell_side_angstrom": 12.383, "positions_angstrom": {"Ga": [[9.147, 0.673, 4.119], [2.55, 8.7, 10.454], [6.15, 3.024, 3.953], [0.041, 11.198, 3.744], [4.455, 3.489, 0.58], [3.972, 12.185, 8.262], [4.824, 8.926, 7.48], [11.63, 2.6, 6.08], [2.972, 8.913, 4.392], [4.886, 8.404, 1.372], [5.877, 6.89, 10.364]], "Ge": [[11.697, 8.591, 1.434], [10.221, 1.456, 0.292], [10.657, 1.496, 8.11], [4.997, 0.83, 4.387], [0.83, 6.563, 1.771], [4.789, 1.309, 10.081], [2.297, 2.745, 6.869], [4.909, 3.631, 9.247], [11.811, 7.791, 9.322], [1.137, 3.736, 4.964], [11.995, 10.249, 8.69], [9.309, 11.875, 7.402], [10.279, 5.161, 6.606], [0.626, 6.116, 4.417], [9.149, 5.781, 0.726], [6.456, 0.568, 1.502], [0.886, 1.317, 8.449], [6.926, 0.62, 11.289], [10.151, 4.26, 4.069], [1.83, 10.914, 7.717], [0.046, 10.513, 12.337], [9.536, 8.438, 10.531], [11.421, 3.167, 1.951], [1.562, 2.87, 2.725], [9.117, 3.193, 9.148], [3.136, 11.771, 1.34], [7.182, 9.205, 4.107], [6.797, 6.717, 3.523], [7.39, 5.701, 6.97]], "S": [[11.393, 0.771, 4.414], [5.974, 5.162, 4.996], [10.946, 9.6, 3.32], [2.603, 8.655, 8.119], [9.588, 8.196, 0.469], [8.136, 6.696, 10.261], [10.581, 10.096, 6.934], [6.465, 3.068, 1.611], [6.438, 9.882, 2.027], [5.002, 9.505, 5.278], [7.889, 11.93, 5.647], [5.491, 4.73, 11.161], [1.99, 10.787, 11.143], [6.908, 3.586, 8.037], [0.732, 12.0, 1.586], [2.657, 6.836, 5.087], [2.971, 4.463, 1.952], [5.664, 10.695, 8.539], [2.816, 9.122, 2.12], [4.249, 1.442, 6.588], [2.971, 1.048, 3.165], [9.077, 6.136, 3.152], [5.741, 6.319, 1.597], [1.755, 10.732, 5.227], [8.809, 0.247, 1.847], [3.481, 1.708, 11.903], [4.693, 8.543, 11.372], [0.907, 7.269, 11.014], [8.442, 2.784, 4.641], [5.411, 6.814, 8.114], [8.442, 2.433, 11.301], [11.541, 5.131, 0.72], [11.698, 6.865, 6.16]], "Sb": [[11.009, 5.093, 9.286], [2.707, 4.906, 8.422], [8.378, 11.062, 9.907], [0.888, 3.469, 10.064], [11.038, 12.031, 10.571]]}}, "run_times": ["a learned potential's quench at 0.5 K/ps in LAMMPS, 4 melts to a run, 4 runs (400 atoms): 7,050 to 7,410 s each on 4 vCPUs (AMD EPYC).", "a learned potential's quench of 6 small cells in LAMMPS (78 atoms): 271 s on 4 vCPUs (AMD EPYC).", "r²SCAN-D3 relaxation, 6 runs (78 to 82 atoms): 110 to 239 s each on 16 vCPUs (AMD EPYC, Intel Xeon).", "r²SCAN-D3 single point, 6 runs (78 to 82 atoms): 8 to 22 s each on 16 vCPUs (AMD EPYC, Intel Xeon).", "HSE06 single point, 6 runs (78 to 82 atoms): 20 to 51 s each on 16 vCPUs (AMD EPYC, Intel Xeon)."]}